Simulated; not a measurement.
{"material": "P6₃mc InN(11-20) on P-4m2 AlGaAs₂(100) [zincblende (110)]", "family": "junctions of semiconductors and insulators", "design": {"substrate": "AlGaAs2", "film": "InN", "fit": 1}, "method": "One abrupt interface between two stoichiometric slabs in vacuum, at 0 K, with the film strained to the substrate. Indices are on the axes of each space group's standard setting. Each crystal was relaxed beforehand in r²SCAN+rVV10 in VASP. The learned potential PET-MAD ranked its faces and endings, and with D3 chose the arrangement, and but for magnetic metals and some other magnets set the film's thinning and inner displacements and each slab's far face, which DFT holds as they are. r²SCAN+rVV10 in our DFT code (PAW, 480 eV, dipole correction) relaxed up to 6 Å on each side of the interface, and the same atoms of each slab alone, for up to three pairs of endings. The values are those of the pair with the highest work of separation less the cost of its two cuts, which is the potential's less what the bare slabs gain in DFT. Band edges are those of the unstrained bulk crystals in HSE06, plus any spin–orbit shift from r²SCAN in VASP, lined up by the atoms' potentials in each slab's middle, and followed to the interface along any field there.", "check_against_measurements": {"summary": "The valence offsets were compared with published measurements on 103 pairs, whatever face was measured, and the conduction offsets on 40, many of them derived from measured gaps. They were 0.91 and 0.93 eV off (root mean square). Half of the valence offsets were within 0.38 eV, but 19 missed by over 1 eV, and the worst by 3.9 eV. Sorted afterwards, those with a face that is said to be made neutral by a partly filled plane, or with a warning of a field, did no better than predicting no change, and those with a gap of over 6 eV were about 1.2 eV off. The work and the dipole are unchecked. About a fifth of the library was added after this comparison: most of its magnets, ordered alloys and semimetals, every crystal of over 24 atoms, and those with Pr, Nd or a noble gas.", "properties": {"valence offset": {"bar": "missed, with a mean error in a change of 0.92 eV, against a bar of 0.35 and 1.76 for predicting no change", "least_change_taken_as_resolved": "0.95 eV"}, "conduction offset": {"bar": "missed, with a mean error in a change of 0.70 eV, against a bar of 0.35 and 1.42 for predicting no change", "least_change_taken_as_resolved": "0.95 eV"}}}, "warnings": ["Under this face, AlGaAs₂'s ordered cell has planes with unlike shares of Ga and Al, where a random alloy's are alike. So its bare levels and the values belong to this ordering and ending, and needn't be the alloy's.", "AlGaAs₂ is a small ordered cell, which stands for a crystal whose mixed atoms are usually disordered. Its gap and band edges may differ from a random one's by a few tenths of an eV.", "Nothing tests how far the two crystals would react in time, or whether this interface could be grown. Other faces, endings or oxygen contents can give very different values."], "caution": "Some of these results are doubtful; see the notes after them.", "substrate": {"formula": "AlGaAs2", "space_group": "P-4m2", "lattice_lengths_A": [3.996, 3.996, 5.672], "face": "(100)", "cells_in_the_ending": 1, "outer_planes_before_relaxing": "AlAs, GaAs at 2.0 Å", "on_the_relaxed_bare_face": "each element's outermost atom lies at a depth of 0.0 Å for As, 0.7 Å for Al and 2.1 Å for Ga", "hse06_gap_eV": 1.75, "r2scan_rvv10_gap_without_spin_orbit_coupling_eV": 1.46, "spin_orbit_coupling_included": true, "bare_ionisation_energy_eV": 5.42, "bare_electron_affinity_eV": 3.67}, "film": {"formula": "InN", "space_group": "P6_3mc", "lattice_lengths_A": [3.54, 3.54, 5.723], "face": "(11-20)", "cells_in_the_ending": 1, "outer_planes_before_relaxing": "In₂N₂, In₂N₂ at 1.8 Å", "on_the_relaxed_bare_face": "each element's outermost atom lies at a depth of 0.0 Å for N and 0.2 Å for In", "note": "The lattice lengths are the unstrained crystal's, and the bare levels the strained film's.", "hse06_gap_eV": 0.68, "r2scan_rvv10_gap_without_spin_orbit_coupling_eV": 0.04, "spin_orbit_coupling_included": true, "bare_ionisation_energy_eV": 5.91, "bare_electron_affinity_eV": 5.23}, "fit": "2 cells of InN(11-20) on 3 of AlGaAs₂(100), with [0001] along [001], in 68.0 Å² and 176 atoms; the film is strained by −0.9% and −2.3% in the plane and +1.7% along its normal", "values": {"valence_offset_eV": -1.15, "conduction_offset_eV": -2.21, "work_of_separation_J_per_m2": 1.57, "shortest_distance_across_A": 1.85, "interface_dipole_eV": -0.66, "alignment": "a broken gap (type III), with the lower conduction edge in InN and the higher valence edge in AlGaAs₂"}, "standard_errors": {"valence_offset_eV": 0.2, "conduction_offset_eV": 0.2, "interface_dipole_eV": 0.2}, "definitions": {"valence_offset_eV": "The film's valence edge less the substrate's.", "conduction_offset_eV": "The film's conduction edge less the substrate's.", "work_of_separation_J_per_m2": "The energy to part the interface into two relaxed slabs, with the film still strained.", "shortest_distance_across_A": "The shortest distance between an atom of the substrate and one of the film.", "interface_dipole_eV": "How far joining raises the film's levels against the substrate's, from where a common vacuum level puts them.", "standard_errors": "Rough allowances for tied endings, a field in a slab, charge in r²SCAN's bands or a semimetal's gap on the k-mesh. They aren't statistical, and leave out the method's own error."}, "search": ["the learned potential PET-MAD, with D3's dispersion, relaxed 32 placings of 2 pairs of endings, and has a work of separation of 1.51 J/m² for this one", "AlGaAs₂ ends, before relaxing and in one cell of its face, in AlAs, GaAs at 2.0 Å", "InN ends, before relaxing and in one cell of its face, in In₂N₂, In₂N₂ at 1.8 Å", "AlGaAs₂'s indices are on its ordered cell's axes, and its (100) is the (110) face of its parent zincblende"], "other_endings": ["in the same DFT with AlGaAs₂ ending in GaAs, AlAs at 2.0 Å, which ranks 0.50 J/m² behind: valence offset −0.62 eV, conduction offset −1.69 eV, dipole −0.23 eV and work of separation 1.06 J/m², with a bare ionisation energy of 5.52 eV for AlGaAs₂ and N–Ga nearest across (its joined cell's furthest atom, of N, moved 0.73 Å; less sure, for charge in r²SCAN's own bands)"], "bonding": "shortest distance across 1.85 Å (N–Al, the film's atom first); contacts within 1.17 times their covalent radii and 0.7 Å of both atoms' shortest: N–Al 4.4 per nm² at 1.85–1.88 Å, N–As 1.5 per nm² at 2.01 Å, In–As 4.4 per nm² at 2.62–2.66 Å", "structure": {"cell_A": [[0.0, 5.672, 0.0], [-11.988, 0.0, 0.0], [0.0, 0.0, 60.48]], "symbols": "Ga As Al As Ga As Al As Ga As Al As Ga As Al As Ga As Al As Ga As Al As Ga As Al As Ga As Al As Ga As Al As Ga As Al As Ga As Al As Ga As Al As Ga As Al As Ga As Al As Ga As Al As Ga As Al As Ga As Al As Ga As Al As In In N N In In N N In In N N In In N N In In N N In In N N In In N N In In N N In In N N In In N N In In N N In In N N In In N N In In N N In In N N In In N N In In N N In In N N In In N N In In N N In In N N In In N N In In N N In In N N In In N N In In N N", "substrate_atoms": 72, "positions_from_the_learned_potential_A": [[-7.99, 5.25, 8.08], [-6.0, 4.08, 7.39], [-5.99, 2.85, 9.52], [-7.99, 1.43, 9.64], [-7.99, 5.65, 11.64], [-5.99, 4.22, 11.6], [-5.99, 2.84, 13.62], [-7.99, 1.42, 13.62], [-7.99, 0.0, 15.62], [-5.99, 4.25, 15.62], [-5.99, 2.84, 17.61], [-7.99, 1.42, 17.61], [-7.99, 0.0, 19.61], [-5.99, 4.25, 19.61], [-5.99, 2.84, 21.61], [-7.99, 1.42, 21.61], [-7.99, 0.0, 23.61], [-5.99, 4.25, 23.61], [-6.03, 2.84, 25.59], [-8.0, 1.41, 25.63], [-8.04, 0.01, 27.62], [-6.02, 4.3, 27.57], [-5.8, 3.01, 29.58], [-8.05, 1.59, 29.69], [-4.0, 5.25, 8.08], [-2.0, 4.08, 7.39], [-2.0, 2.85, 9.52], [-4.0, 1.43, 9.64], [-3.99, 5.65, 11.64], [-2.0, 4.22, 11.6], [-2.0, 2.84, 13.62], [-4.0, 1.42, 13.62], [-4.0, 0.0, 15.62], [-2.0, 4.25, 15.62], [-2.0, 2.84, 17.61], [-4.0, 1.42, 17.61], [-4.0, 0.0, 19.61], [-2.0, 4.25, 19.61], [-2.0, 2.84, 21.61], [-4.0, 1.42, 21.61], [-4.0, 0.0, 23.61], [-2.0, 4.25, 23.61], [-2.0, 2.9, 25.69], [-4.0, 1.49, 25.55], [-4.0, 5.64, 27.4], [-2.01, 4.24, 27.88], [-1.97, 0.45, 29.85], [-4.16, 1.28, 29.44], [-0.0, 5.25, 8.08], [-9.99, 4.08, 7.39], [-9.99, 2.85, 9.52], [-0.0, 1.43, 9.64], [-11.98, 5.65, 11.64], [-9.99, 4.22, 11.6], [-9.99, 2.84, 13.62], [0.0, 1.42, 13.62], [0.0, 0.0, 15.62], [-9.99, 4.25, 15.62], [-9.99, 2.84, 17.61], [0.0, 1.42, 17.61], [0.0, 0.0, 19.61], [-9.99, 4.25, 19.61], [-9.99, 2.84, 21.61], [0.0, 1.42, 21.61], [0.0, 0.0, 23.61], [-9.99, 4.25, 23.61], [-9.96, 2.82, 25.6], [-0.01, 1.46, 25.53], [-11.95, 5.48, 27.28], [-9.94, 4.17, 27.67], [-10.32, 3.0, 29.83], [-11.83, 1.31, 29.12], [-5.76, 0.01, 52.84], [-7.4, 2.84, 52.83], [-5.5, 3.66, 53.09], [-7.66, 0.82, 53.09], [-8.59, 0.15, 51.28], [-4.57, 2.99, 51.28], [-8.54, 3.67, 51.24], [-4.61, 0.83, 51.24], [-5.58, 0.14, 49.42], [-7.58, 2.98, 49.42], [-5.54, 3.66, 49.46], [-7.61, 0.82, 49.46], [-8.56, 0.16, 47.65], [-4.59, 2.99, 47.65], [-8.55, 3.67, 47.65], [-4.6, 0.83, 47.65], [-5.57, 0.16, 45.85], [-7.59, 2.99, 45.85], [-5.55, 3.67, 45.85], [-7.6, 0.83, 45.85], [-8.56, 0.16, 44.05], [-4.59, 2.99, 44.05], [-8.55, 3.67, 44.05], [-4.6, 0.83, 44.05], [-5.57, 0.16, 42.25], [-7.59, 2.99, 42.25], [-5.55, 3.67, 42.25], [-7.6, 0.83, 42.25], [-8.56, 0.16, 40.45], [-4.59, 2.99, 40.45], [-8.55, 3.67, 40.45], [-4.6, 0.83, 40.45], [-5.57, 0.16, 38.65], [-7.59, 2.99, 38.65], [-5.55, 3.67, 38.65], [-7.6, 0.83, 38.65], [-8.56, 0.16, 36.85], [-4.59, 2.99, 36.85], [-8.55, 3.67, 36.85], [-4.6, 0.83, 36.85], [-5.54, 0.14, 35.07], [-7.51, 2.98, 35.17], [-5.49, 3.65, 34.96], [-7.57, 0.84, 35.05], [-8.56, 0.21, 33.29], [-4.52, 2.93, 33.17], [-8.61, 3.75, 33.46], [-4.61, 0.78, 33.23], [-5.47, 0.14, 31.38], [-7.55, 3.07, 31.86], [-5.6, 3.67, 31.33], [-7.52, 0.89, 31.47], [-11.75, 0.01, 52.84], [-1.4, 2.84, 52.83], [-11.49, 3.66, 53.09], [-1.66, 0.82, 53.09], [-2.59, 0.15, 51.28], [-10.56, 2.99, 51.28], [-2.55, 3.67, 51.24], [-10.61, 0.83, 51.24], [-11.57, 0.14, 49.42], [-1.59, 2.98, 49.42], [-11.54, 3.66, 49.46], [-1.62, 0.82, 49.46], [-2.57, 0.16, 47.65], [-10.59, 2.99, 47.65], [-2.56, 3.67, 47.65], [-10.6, 0.83, 47.65], [-11.56, 0.16, 45.85], [-1.6, 2.99, 45.85], [-11.55, 3.67, 45.85], [-1.6, 0.83, 45.85], [-2.57, 0.16, 44.05], [-10.59, 2.99, 44.05], [-2.56, 3.67, 44.05], [-10.6, 0.83, 44.05], [-11.56, 0.16, 42.25], [-1.6, 2.99, 42.25], [-11.55, 3.67, 42.25], [-1.6, 0.83, 42.25], [-2.57, 0.16, 40.45], [-10.59, 2.99, 40.45], [-2.56, 3.67, 40.45], [-10.6, 0.83, 40.45], [-11.56, 0.16, 38.65], [-1.6, 2.99, 38.65], [-11.55, 3.67, 38.65], [-1.6, 0.83, 38.65], [-2.57, 0.16, 36.85], [-10.59, 2.99, 36.85], [-2.56, 3.67, 36.85], [-10.6, 0.83, 36.85], [-11.57, 0.15, 35.08], [-1.62, 2.96, 35.07], [-11.58, 3.67, 35.05], [-1.61, 0.82, 35.05], [-2.59, 0.08, 33.32], [-10.6, 2.98, 33.32], [-2.48, 3.59, 33.14], [-10.59, 0.84, 33.25], [-11.41, 0.11, 31.42], [-1.38, 2.9, 31.43], [-11.25, 3.63, 31.34], [-1.54, 0.69, 31.62]], "relaxed_positions_A": [[-7.99, 5.25, 8.08], [-6.0, 4.08, 7.39], [-5.99, 2.85, 9.52], [-7.99, 1.43, 9.64], [-7.99, 5.65, 11.64], [-5.99, 4.22, 11.6], [-5.99, 2.84, 13.62], [-7.99, 1.42, 13.62], [-7.99, 0.0, 15.62], [-5.99, 4.25, 15.62], [-5.99, 2.84, 17.61], [-7.99, 1.42, 17.61], [-7.99, 0.0, 19.61], [-5.99, 4.25, 19.61], [-5.99, 2.84, 21.61], [-7.99, 1.42, 21.61], [-7.99, 0.0, 23.61], [-5.99, 4.25, 23.61], [-6.02, 2.83, 25.62], [-8.0, 1.38, 25.65], [-8.03, -0.02, 27.67], [-5.99, 4.28, 27.63], [-5.7, 3.0, 29.68], [-8.07, 1.66, 29.75], [-4.0, 5.25, 8.08], [-2.0, 4.08, 7.39], [-2.0, 2.85, 9.52], [-4.0, 1.43, 9.64], [-3.99, 5.65, 11.64], [-2.0, 4.22, 11.6], [-2.0, 2.84, 13.62], [-4.0, 1.42, 13.62], [-4.0, 0.0, 15.62], [-2.0, 4.25, 15.62], [-2.0, 2.84, 17.61], [-4.0, 1.42, 17.61], [-4.0, 0.0, 19.61], [-2.0, 4.25, 19.61], [-2.0, 2.84, 21.61], [-4.0, 1.42, 21.61], [-4.0, 0.0, 23.61], [-2.0, 4.25, 23.61], [-2.0, 2.87, 25.64], [-4.0, 1.46, 25.56], [-3.92, 5.58, 27.41], [-2.0, 4.11, 27.72], [-2.0, 0.32, 30.35], [-4.08, 1.23, 29.48], [-0.0, 5.25, 8.08], [-9.99, 4.08, 7.39], [-9.99, 2.85, 9.52], [-0.0, 1.43, 9.64], [-11.98, 5.65, 11.64], [-9.99, 4.22, 11.6], [-9.99, 2.84, 13.62], [0.0, 1.42, 13.62], [0.0, 0.0, 15.62], [-9.99, 4.25, 15.62], [-9.99, 2.84, 17.61], [0.0, 1.42, 17.61], [0.0, 0.0, 19.61], [-9.99, 4.25, 19.61], [-9.99, 2.84, 21.61], [0.0, 1.42, 21.61], [0.0, 0.0, 23.61], [-9.99, 4.25, 23.61], [-9.97, 2.81, 25.63], [0.0, 1.44, 25.53], [-12.0, 5.47, 27.33], [-9.96, 4.16, 27.72], [-10.46, 3.0, 29.88], [-12.03, 1.3, 29.19], [-5.76, 0.09, 52.95], [-7.39, 2.93, 52.95], [-5.5, 3.74, 53.2], [-7.66, 0.9, 53.2], [-8.59, 0.24, 51.4], [-4.57, 3.07, 51.4], [-8.54, 3.76, 51.36], [-4.61, 0.92, 51.36], [-5.57, 0.23, 49.54], [-7.58, 3.07, 49.54], [-5.54, 3.75, 49.58], [-7.61, 0.91, 49.58], [-8.56, 0.24, 47.77], [-4.59, 3.08, 47.77], [-8.55, 3.76, 47.77], [-4.6, 0.92, 47.77], [-5.56, 0.24, 45.97], [-7.59, 3.08, 45.97], [-5.55, 3.76, 45.97], [-7.6, 0.92, 45.97], [-8.56, 0.24, 44.17], [-4.59, 3.08, 44.17], [-8.55, 3.76, 44.17], [-4.6, 0.92, 44.17], [-5.56, 0.24, 42.37], [-7.59, 3.08, 42.37], [-5.55, 3.76, 42.37], [-7.6, 0.92, 42.37], [-8.56, 0.24, 40.57], [-4.59, 3.08, 40.57], [-8.55, 3.76, 40.57], [-4.6, 0.92, 40.57], [-5.56, 0.24, 38.77], [-7.59, 3.08, 38.77], [-5.55, 3.76, 38.77], [-7.6, 0.92, 38.77], [-8.56, 0.24, 36.97], [-4.59, 3.08, 36.97], [-8.55, 3.76, 36.97], [-4.6, 0.92, 36.97], [-5.54, 0.22, 35.16], [-7.52, 3.06, 35.25], [-5.5, 3.73, 35.1], [-7.57, 0.91, 35.17], [-8.54, 0.26, 33.38], [-4.5, 3.06, 33.28], [-8.59, 3.79, 33.54], [-4.64, 0.9, 33.32], [-5.46, 0.2, 31.45], [-7.54, 3.09, 31.93], [-5.59, 3.71, 31.41], [-7.53, 0.91, 31.54], [-11.75, 0.09, 52.95], [-1.4, 2.93, 52.95], [-11.49, 3.74, 53.2], [-1.66, 0.9, 53.2], [-2.59, 0.24, 51.4], [-10.56, 3.07, 51.4], [-2.55, 3.76, 51.36], [-10.6, 0.92, 51.36], [-11.57, 0.23, 49.54], [-1.58, 3.07, 49.54], [-11.54, 3.75, 49.58], [-1.61, 0.91, 49.58], [-2.57, 0.24, 47.77], [-10.59, 3.08, 47.77], [-2.55, 3.76, 47.77], [-10.59, 0.92, 47.77], [-11.56, 0.24, 45.97], [-1.59, 3.08, 45.97], [-11.55, 3.76, 45.97], [-1.6, 0.92, 45.97], [-2.57, 0.24, 44.17], [-10.59, 3.08, 44.17], [-2.55, 3.76, 44.17], [-10.59, 0.92, 44.17], [-11.56, 0.24, 42.37], [-1.59, 3.08, 42.37], [-11.55, 3.76, 42.37], [-1.6, 0.92, 42.37], [-2.57, 0.24, 40.57], [-10.59, 3.08, 40.57], [-2.55, 3.76, 40.57], [-10.59, 0.92, 40.57], [-11.56, 0.24, 38.77], [-1.59, 3.08, 38.77], [-11.55, 3.76, 38.77], [-1.6, 0.92, 38.77], [-2.57, 0.24, 36.97], [-10.59, 3.08, 36.97], [-2.55, 3.76, 36.97], [-10.59, 0.92, 36.97], [-11.55, 0.25, 35.17], [-1.6, 3.09, 35.16], [-11.55, 3.76, 35.16], [-1.58, 0.94, 35.24], [-2.57, 0.28, 33.46], [-10.62, 3.07, 33.36], [-2.52, 3.81, 33.37], [-10.54, 0.93, 33.37], [-11.42, 0.26, 31.54], [-1.57, 3.31, 31.37], [-11.16, 3.77, 31.41], [-1.46, 1.15, 31.9]], "largest_force_eV_per_A": 0.022}, "notes_on_the_results": {"warnings": ["r²SCAN all but closes InN's gap, so its edges are less sure.", "In r²SCAN's narrower gaps the two crystals' bands overlap, so charge that passes between them may make the offsets too small.", "The joined cell has rearranged, moving an atom of Al in AlGaAs₂ by 2.6 Å, and another search could end elsewhere."]}, "run_times": ["structure search with the learned potential PET-MAD and D3 (176 atoms): 414 s on 16 vCPUs (AMD EPYC).", "r²SCAN+rVV10 potentials and edges of a bulk crystal in our DFT code, 2 runs (4 atoms): 4 to 7 s each on 16 vCPUs (AMD EPYC, Intel Xeon).", "HSE06 band edges of a bulk crystal in our DFT code, 2 runs (4 atoms): 6 to 9 s each on 16 vCPUs (AMD EPYC).", "r²SCAN+rVV10 relaxation of a slab in our DFT code, 5 runs (72 to 176 atoms): 81 to 1,144 s each on 16 vCPUs (AMD EPYC).", "r²SCAN+rVV10 single point of a slab in our DFT code, 5 runs (72 to 176 atoms): 51 to 323 s each on 16 vCPUs (AMD EPYC)."]}